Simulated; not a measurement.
{"film": "amorphous In–Ga–Zn oxide (In:Ga:Zn = 3:2:1)", "defect": "one added F", "series": "Added F atoms in amorphous In–Ga–Zn oxide (In:Ga:Zn = 3:2:1), from site to site", "method": "Plane-wave PAW DFT in our DFT code, at the one k-point (¼, ¼, ¼) and at the film's own fixed lattice. r²SCAN found the structures, with the middle of a smooth cutoff at 330 eV in the searches and then at 540 eV. HSE06, DD-PBE0 and HISS are single points at those structures, at 510 eV. DD-PBE0 has 1/ε∞ = 0.267 of exact exchange, by the film's calculated ε∞, and HISS is a double range-separated hybrid. An even number of electrons was relaxed without spin, and then tested for a lower magnetic state in r²SCAN, but not in the hybrids. \"HSE06, relaxed\" is no single point, but has each structure converged again in HSE06. At each charge DFT relaxed starting structures about the site. Where a first round of those gave a form of the wanted sort, with an even number of electrons, a learned potential proposed more. The lowest form of that sort was taken, which needn't be the lowest in the cell. Where hops were searched, it then settled, step by step, into any lower minimum that it reaches with its charge kept, either over less than 0.2 eV or, if that minimum is no hop away, by a way no higher than its lowest hop. The film wasn't annealed about it. Only the ion F⁻ was searched, between the film's atoms or in the place of an O that it pushes out. The first starts lay within about 3.5 Å of the chosen O, and were followed wherever they relaxed to. A hop moves the defect by over 1.5 Å, or changes which anions are bonded to each other. It keeps its charge all the way, and in r²SCAN has a barrier back of at least 0.15 eV. Ways on which the charge leaves for a band weren't aimed at, and don't count. A move of under 2.5 Å counts only if the ion both loses a metal and gains one. Changing places with an O was hardly searched. A hop may only cross the void that it's in, and leaving that can take several times as much, so the lowest doesn't show how mobile it is. A hop's barrier is r²SCAN's highest saddle over the start, with no zero-point energy or correction for images. Where it has several, those within 0.1 eV of that one were tested too, and some lower ones, as where its prefactor is large. Its rate adds the waiting time over any of them that lengthens the wait by a quarter or more in some method. An untested one may still be the slowest. A rate is along that one way, and counts no time in any minimum but the start. A hop's end may fall further. A single hop may be undone, so these aren't the activation energies of diffusion. Climbing-image nudged elastic bands (NEBs) ran towards the likeliest neighbouring minima. A saddle was sought at each hump, and any that converged was relaxed down both sides, until saddles, or NEBs with no hump, joined the two ends, or a few rounds had run. The lowest hops found are given, with each sort of end in turn. Rates are from harmonic transition-state theory with quantum modes and no thermal expansion, times Skodje and Truhlar's tunnelling factor for a parabolic barrier. A prefactor is one saddle's rate divided by exp(−barrier/kT), so it includes the zero-point energy, which the barrier leaves out. Every method's rate has r²SCAN's prefactor, in which any other mode within 15 cm⁻¹ of zero counts as 15. The modes are the whole cell's, at the lower cutoff. Structures and charges are r²SCAN's. A way that was still unjoined after a few rounds of NEBs was dropped, unless those put it under every joined hop, in which case more were run. In, Ga and Zn count as bonded to O, F or N within 2.65, 2.35 and 2.5 Å, and to Cl within 0.35 more. Two anions are bonded within 2.1 Å, or 2.3 with Cl. A metal's count of O leaves out an added O₂. Its bond to O is broken or made if it passes that length by 0.15 Å on both sides.", "film's_making": "The film is modelled by 8 cubic, periodic and stoichiometric cells of 174 atoms, with no surface and no hydrogen of their own. A learned potential cooled each from a melt, at 10 K/ps from 1,900 to 700 K, at no pressure. r²SCAN relaxed the cells to zero pressure, though a cube keeps a shear stress of about 1 GPa, and aged them: it put a vacancy (neutral, and +2) or a proton at each O, or a hydride beside each metal atom, relaxed, undid that and relaxed again, and kept any form that was over 0.04 eV lower with no O–O or metal–metal bond. A wider search can still find lower ones. A sputtered or ALD film isn't made so, and its structure may differ.", "known_errors": "At 14 sites of seven such defects in two compositions, r²SCAN's search was repeated with about twice the starts and paths. Two, of F and Cl in an O's place, found lower starts and hadn't ended. Of the others' 14 lowest barriers, eight stayed within 0.05 eV, and six fell, by 3 to 23%, so a lower hop is often missed. Converged again in cells four times as large, in r²SCAN at the lower cutoff, 13 barriers moved by 0.06 eV (root mean square; 4% of their mean), and one of them by about 20%. Another, which moves 26 atoms, didn't converge there. At the same structures, 94 r²SCAN barriers, none of them O₂'s, differed in VASP by 0.05 eV (root mean square; 4% of their mean), and the oxide ion's by 9%. Against the RPA at the same structures, 131 barriers of F, Cl, N₂ and the oxide ion differed by 8% in r²SCAN, 4% in HSE06, 5% in DD-PBE0 and 14% in HISS (root mean squares, over their mean of 1.3 eV). These defects' prefactors weren't tested, and nor was the harmonic approximation.", "lab_check": "We know of no measured barrier or rate that is surely this defect's, so these values are unchecked.", "cell": {"atoms": "In36 Ga24 Zn12 O102", "side_Å": 12.98, "film's_density_g/cm³": 6.15}, "site": "cell 5, site 109, an O that was chosen at random, apart from its cell's others", "charges": [{"charge": "−1", "start": {"it_is": "a fluoride ion", "its_anions": [{"atom": "F", "its_metals_(and_how_many_O_each_has)": "In at 2.16 Å (4 O), In at 2.26 Å (4 O)", "Bader_charge_e": -0.8}]}, "search": "21 relaxations at neighbouring places, 28 NEBs and 28 saddles, some of which may be the same", "hops": [{"hop": "F moves to another place", "its_move_Å": 2.64, "its_metals": {"kept": "In", "lost": "In", "gained": "In"}, "saddles_on_the_way": 2, "film's_change": {"furthest_move": "F by 2.64 Å", "move_over_0.5_Å": "1 F and 1 O", "bonds_broken": "1 In–O and 1 Ga–O", "bonds_made": "3 Ga–O"}, "saddle": {"its_unstable_mode_moves_most": "O", "its_anions": [{"atom": "F", "its_metals_(and_how_many_O_each_has)": "In at 2.13 Å (4 O), In at 2.20 Å (4 O)", "Bader_charge_e": -0.8}], "moving_O's_metals": "In at 2.06 Å (4 O), In at 2.06 Å (6 O), Ga at 2.25 Å (5 O)", "atoms_within_3.5_Å_of_the_moving_O_xyz": "O 0.00 0.00 0.00; In -0.19 -0.50 -1.99; In 1.15 -0.51 1.63; Ga -1.72 0.45 1.39; Ga 1.96 1.52 -0.78; F -2.19 -0.76 -1.29; O -1.00 -1.09 2.31; O -1.81 2.08 0.33; O 0.41 1.39 2.39; O 1.82 0.39 -2.25; O 2.72 0.83 0.81; O -0.96 1.36 -2.63; O 0.85 3.01 -0.84; Ga -2.22 2.03 -1.50; In -0.03 3.15 1.23; O 1.41 -2.58 1.87", "imaginary_wavenumber_cm⁻¹": 107}, "end": {"it_is": "a fluoride ion", "its_anions": [{"atom": "F", "its_metals_(and_how_many_O_each_has)": "In at 2.11 Å (5 O), In at 2.20 Å (4 O)", "Bader_charge_e": -0.79}]}, "end_over_the_start_eV": {"r²SCAN": 0.05, "HSE06": 0.08, "DD-PBE0": 0.08, "HISS": 0.19, "HSE06, relaxed": 0.08}, "barrier_eV": {"r²SCAN": 0.44, "HSE06": 0.49, "DD-PBE0": 0.5, "HISS": 0.62, "HSE06, relaxed": 0.5}, "barrier's_range_across_methods": {"eV": 0.18, "percent_of_their_mean": 35}, "zero-point_change_eV": -0.02, "other_saddles_that_slow_it": [{"over_r²SCAN's_highest_eV": {"r²SCAN": -0.06, "HSE06": -0.08, "DD-PBE0": -0.08, "HISS": -0.09}, "imaginary_wavenumber_cm⁻¹": 126, "zero-point_change_eV": -0.01, "prefactor_THz": {"100 °C": 2.3, "250 °C": 2.2, "400 °C": 2.2}}], "rates": {"100 °C": {"prefactor_THz": 5.1, "log10_of_the_rate_per_second": {"r²SCAN": 6.6, "HSE06": 6.0, "DD-PBE0": 5.8, "HISS": 4.3, "HSE06, relaxed": 5.9}, "range_in_decades": 2.4}, "250 °C": {"prefactor_THz": 4.5, "log10_of_the_rate_per_second": {"r²SCAN": 8.2, "HSE06": 7.8, "DD-PBE0": 7.7, "HISS": 6.6, "HSE06, relaxed": 7.7}, "range_in_decades": 1.7}, "400 °C": {"prefactor_THz": 4.3, "log10_of_the_rate_per_second": {"r²SCAN": 9.1, "HSE06": 8.8, "DD-PBE0": 8.7, "HISS": 7.8, "HSE06, relaxed": 8.7}, "range_in_decades": 1.3}}, "notes": ["Its rates count the other saddle given too, while the barrier and the prefactor beside them are those of r²SCAN's highest alone. A height over it is from single points at both saddles, as the search left them, with spin tested only at a narrow gap. Relaxed HSE06 takes HSE06's."]}, {"hop": "F moves to another place", "its_move_Å": 3.16, "its_metals": {"kept": "In", "lost": "In", "gained": "InGa"}, "saddles_on_the_way": 2, "film's_change": {"furthest_move": "F by 3.16 Å", "move_over_0.5_Å": "1 F and 2 O", "bonds_broken": "1 In–O and 1 Ga–O", "bonds_made": "3 Ga–O"}, "saddle": {"its_unstable_mode_moves_most": "F", "its_anions": [{"atom": "F", "its_metals_(and_how_many_O_each_has)": "In at 2.20 Å (4 O), Ga at 2.27 Å (5 O), In at 2.31 Å (6 O)", "Bader_charge_e": -0.82}], "atoms_within_3.5_Å_of_the_moving_F_xyz": "F 0.00 0.00 0.00; In 0.32 -1.28 -1.76; Ga -1.41 0.11 1.78; In 1.33 -1.12 1.52; O 0.55 -2.42 -0.05; O -1.64 1.79 0.50; O 0.45 0.80 2.34; O -0.62 0.66 -2.43; Ga 2.32 1.06 -0.81; Ga -1.83 1.50 -1.35; O 1.18 2.52 -0.82; In 0.27 2.66 1.28; O 2.87 0.28 0.81; O -0.74 -1.56 2.46; O 2.13 -0.18 -2.17; O -3.06 -0.69 1.17", "imaginary_wavenumber_cm⁻¹": 121}, "end": {"it_is": "a fluoride ion", "its_anions": [{"atom": "F", "its_metals_(and_how_many_O_each_has)": "Ga at 1.96 Å (4 O), In at 2.25 Å (5 O), In at 2.26 Å (4 O)", "Bader_charge_e": -0.81}]}, "end_over_the_start_eV": {"r²SCAN": 0.47, "HSE06": 0.59, "DD-PBE0": 0.6, "HISS": 0.77, "HSE06, relaxed": 0.59}, "barrier_eV": {"r²SCAN": 0.78, "HSE06": 0.88, "DD-PBE0": 0.9, "HISS": 1.1, "HSE06, relaxed": 0.88}, "barrier's_range_across_methods": {"eV": 0.32, "percent_of_their_mean": 35}, "zero-point_change_eV": -0.04, "rates": {"100 °C": {"prefactor_THz": 6.4, "log10_of_the_rate_per_second": {"r²SCAN": 2.2, "HSE06": 0.9, "DD-PBE0": 0.7, "HISS": -2.1, "HSE06, relaxed": 0.9}, "range_in_decades": 4.3}, "250 °C": {"prefactor_THz": 5.1, "log10_of_the_rate_per_second": {"r²SCAN": 5.2, "HSE06": 4.2, "DD-PBE0": 4.1, "HISS": 2.1, "HSE06, relaxed": 4.2}, "range_in_decades": 3.1}, "400 °C": {"prefactor_THz": 4.6, "log10_of_the_rate_per_second": {"r²SCAN": 6.8, "HSE06": 6.1, "DD-PBE0": 5.9, "HISS": 4.4, "HSE06, relaxed": 6.0}, "range_in_decades": 2.4}}}], "barriers_of_the_other_hops_that_were_found,_in_r²SCAN_at_the_lower_cutoff_eV": [1.52, 1.76, 1.96]}], "note_on_the_runs": "A run of rough relaxations has up to four, with the time of all and the steps of the longest.", "run_times": ["rough r²SCAN relaxations of a search, in our DFT code, 6 runs (175 atoms): 331 to 792 s each on 4 vCPUs (AMD EPYC, Intel Xeon).", "rough r²SCAN bands, with their saddles and descents, in our DFT code, 28 runs (175 atoms): 248 to 7,691 s each on 4 vCPUs (AMD EPYC, AMD EPYC 9755, Intel Xeon).", "r²SCAN saddle search and single point, in our DFT code, 2 runs (175 atoms): 255 to 287 s each on 8 vCPUs (AMD EPYC, AMD EPYC 9755).", "single points in HSE06, DD-PBE0, HISS, with the search for lower states, in our DFT code, 4 runs (175 atoms): 44 to 51 s each on one H100.", "HSE06 saddle search and single point, in our DFT code, 2 runs (175 atoms): 30 to 31 s each on one H100.", "r²SCAN relaxation and single point, in our DFT code, 2 runs (175 atoms): 212 to 343 s each on 8 vCPUs (AMD EPYC).", "HSE06 relaxation and single point, in our DFT code, 2 runs (175 atoms): 32 to 33 s each on one H100.", "the whole cell's rough r²SCAN force constants, by finite differences, in our DFT code, 4 runs (175 atoms): 239 to 247 s each on one H100.", "single points in r²SCAN, HSE06, DD-PBE0, HISS, with the search for lower states, in our DFT code, 2 runs (175 atoms): 43 to 52 s each on one H100."]}